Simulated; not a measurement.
{"material": "P2/c ScNbO₄(110) on Cmc2₁ BaZnF₄(010)", "family": "junctions of semiconductors and insulators", "design": {"substrate": "BaZnF4", "film": "ScNbO4", "fit": 1}, "method": "One abrupt interface between two stoichiometric slabs in vacuum, at 0 K, with the film strained to the substrate. Indices are on the axes of each space group's standard setting. Each crystal was relaxed beforehand in r²SCAN+rVV10 in VASP. The learned potential PET-MAD ranked its faces and endings, and with D3 chose the arrangement, and but for magnetic metals and some other magnets set the film's thinning and inner displacements and each slab's far face, which DFT holds as they are. r²SCAN+rVV10 in our DFT code (PAW, 480 eV, dipole correction) relaxed up to 6 Å on each side of the interface, and the same atoms of each slab alone, for up to three pairs of endings. The values are those of the pair with the highest work of separation less the cost of its two cuts, which is the potential's less what the bare slabs gain in DFT. Band edges are those of the unstrained bulk crystals in HSE06, plus any spin–orbit shift from r²SCAN in VASP, lined up by the atoms' potentials in each slab's middle, and followed to the interface along any field there.", "check_against_measurements": {"summary": "The valence offsets were compared with published measurements on 103 pairs, whatever face was measured, and the conduction offsets on 40, many of them derived from measured gaps. They were 0.91 and 0.93 eV off (root mean square). Half of the valence offsets were within 0.38 eV, but 19 missed by over 1 eV, and the worst by 3.9 eV. Sorted afterwards, those with a face that is said to be made neutral by a partly filled plane, or with a warning of a field, did no better than predicting no change, and those with a gap of over 6 eV were about 1.2 eV off. The work and the dipole are unchecked. About a fifth of the library was added after this comparison: most of its magnets, ordered alloys and semimetals, every crystal of over 24 atoms, and those with Pr, Nd or a noble gas.", "properties": {"valence offset": {"bar": "missed, with a mean error in a change of 0.92 eV, against a bar of 0.35 and 1.76 for predicting no change", "least_change_taken_as_resolved": "0.95 eV"}, "conduction offset": {"bar": "missed, with a mean error in a change of 0.70 eV, against a bar of 0.35 and 1.42 for predicting no change", "least_change_taken_as_resolved": "0.95 eV"}}}, "known_limit": "Our DFT code often warns that a k-mesh, which is shifted off Γ, lacks the crystal's symmetry. For 107 bulk crystals with that warning, the HSE06 gaps were within 0.1 eV of VASP's. Its effect on the slabs is untested.", "warnings": ["Nothing tests how far the two crystals would react in time, or whether this interface could be grown. Other faces, endings or oxygen contents can give very different values."], "substrate": {"formula": "BaZnF4", "space_group": "Cmc2_1", "lattice_lengths_A": [4.213, 14.326, 5.765], "face": "(010)", "cells_in_the_ending": 1, "outer_planes_before_relaxing": "F, F at 0.4 Å, Ba at 0.8 Å, ZnF at 1.7 Å", "on_the_relaxed_bare_face": "each element's outermost atom lies at a depth of 0.0 Å for F, 0.9 Å for Ba and 1.4 Å for Zn", "hse06_gap_eV": 7.17, "r2scan_rvv10_gap_without_spin_orbit_coupling_eV": 5.39, "spin_orbit_coupling_included": true, "bare_ionisation_energy_eV": 9.11, "bare_electron_affinity_eV": 1.94}, "film": {"formula": "ScNbO4", "space_group": "P2/c", "lattice_lengths_A": [4.818, 5.673, 5.089], "face": "(110)", "cells_in_the_ending": 1, "outer_planes_before_relaxing": "ScNbO₂, O₂ at 0.8 Å, O₂ at 2.0 Å, ScNbO₂ at 2.7 Å", "on_the_relaxed_bare_face": "each element's outermost atom lies at a depth of 0.0 Å for O, 0.7 Å for Sc and 0.8 Å for Nb", "note": "The lattice lengths are the unstrained crystal's, and the bare levels the strained film's.", "hse06_gap_eV": 5.14, "r2scan_rvv10_gap_without_spin_orbit_coupling_eV": 4.0, "spin_orbit_coupling_included": true, "bare_ionisation_energy_eV": 8.13, "bare_electron_affinity_eV": 2.99}, "fit": "2 cells of ScNbO₄(110) on 3 of BaZnF₄(010), with [1-10] along [10-1], in 72.9 Å² and 228 atoms; the film is strained by +0.5% and −4.2% in the plane and +2.6% along its normal", "values": {"valence_offset_eV": 1.85, "conduction_offset_eV": -0.18, "work_of_separation_J_per_m2": 0.67, "shortest_distance_across_A": 2.15, "interface_dipole_eV": 0.87, "alignment": "straddling (type I), with the lower conduction edge in ScNbO₄ and the higher valence edge in ScNbO₄"}, "standard_errors": {}, "definitions": {"valence_offset_eV": "The film's valence edge less the substrate's.", "conduction_offset_eV": "The film's conduction edge less the substrate's.", "work_of_separation_J_per_m2": "The energy to part the interface into two relaxed slabs, with the film still strained.", "shortest_distance_across_A": "The shortest distance between an atom of the substrate and one of the film.", "interface_dipole_eV": "How far joining raises the film's levels against the substrate's, from where a common vacuum level puts them."}, "search": ["the learned potential PET-MAD, with D3's dispersion, relaxed 32 placings, and has a work of separation of 0.71 J/m² for this one", "BaZnF₄ ends, before relaxing and in one cell of its face, in F, F at 0.4 Å, Ba at 0.8 Å, ZnF at 1.7 Å", "ScNbO₄ ends, before relaxing and in one cell of its face, in ScNbO₂, O₂ at 0.8 Å, O₂ at 2.0 Å, ScNbO₂ at 2.7 Å"], "other_endings": [], "bonding": "shortest distance across 2.15 Å (Sc–F, the film's atom first); contacts within 1.17 times their covalent radii and 0.7 Å of both atoms' shortest: Sc–F 4.1 per nm² at 2.15–2.29 Å, O–Ba 4.1 per nm² at 2.64–2.69 Å", "structure": {"cell_A": [[4.213, 5.765, 0.0], [-8.426, 5.765, 0.0], [0.0, 0.0, 53.76]], "symbols": "F F Ba Zn F F F F Zn Ba F F F F Ba Zn F F F F Zn Ba F F F F Ba Zn F F F F Zn Ba F F F F Ba Zn F F F F Zn Ba F F F F Ba Zn F F F F Zn Ba F F F F Ba Zn F F F F Zn Ba F F F F Ba Zn F F F F Zn Ba F F F F Ba Zn F F F F Zn Ba F F F F Ba Zn F F F F Zn Ba F F O O Sc Nb O O O O Nb Sc O O O O Sc Nb O O O O Nb Sc O O O O Sc Nb O O O O Nb Sc O O O O Sc Nb O O O O Nb Sc O O O O Sc Nb O O O O Nb Sc O O O O Sc Nb O O O O Nb Sc O O O O Sc Nb O O O O Nb Sc O O O O Sc Nb O O O O Nb Sc O O O O Sc Nb O O O O Nb Sc O O O O Sc Nb O O O O Nb Sc O O", "substrate_atoms": 108, "positions_from_the_learned_potential_A": [[-6.32, 4.34, 6.82], [-2.11, 7.29, 7.25], [-4.22, 2.94, 7.76], [-6.32, 5.64, 8.26], [-4.21, 5.59, 8.51], [-2.11, 9.59, 9.34], [-2.11, 6.63, 10.01], [0.0, 8.41, 10.75], [-2.11, 8.44, 10.94], [-4.21, 5.75, 11.72], [-2.11, 10.0, 12.11], [-2.11, 7.24, 12.52], [-4.21, 10.12, 13.94], [-0.0, 7.12, 14.35], [-2.11, 8.64, 14.74], [-4.21, 5.56, 15.53], [-6.32, 5.52, 15.7], [-4.21, 3.7, 16.41], [-4.21, 6.58, 17.21], [-2.11, 8.4, 17.92], [-4.21, 8.44, 18.09], [-6.32, 5.75, 18.89], [-4.21, 4.24, 19.27], [-0.0, 7.24, 19.68], [-6.32, 4.36, 21.11], [-2.11, 7.12, 21.51], [-0.02, 8.63, 21.89], [-6.3, 5.56, 22.68], [-4.24, 5.48, 22.83], [-2.17, 9.51, 23.66], [-2.23, 6.73, 24.23], [-4.32, 8.52, 25.3], [-1.82, 8.47, 25.34], [-4.24, 11.2, 25.76], [-6.03, 4.34, 26.32], [-1.9, 7.12, 26.71], [2.1, 4.34, 6.82], [-6.32, 7.29, 7.25], [-4.22, 8.71, 7.76], [2.11, 5.64, 8.26], [-4.21, 11.36, 8.51], [2.11, 3.82, 9.34], [-6.32, 6.63, 10.01], [-4.21, 8.41, 10.75], [-6.32, 8.44, 10.94], [-4.21, 11.52, 11.72], [2.11, 4.24, 12.11], [-6.32, 7.24, 12.52], [0.0, 4.36, 13.94], [-4.21, 7.12, 14.35], [-6.32, 8.64, 14.74], [-4.21, 11.32, 15.53], [2.11, 5.52, 15.7], [-4.21, 9.46, 16.41], [0.0, 0.81, 17.21], [-6.32, 8.4, 17.92], [0.0, 2.67, 18.09], [2.11, 5.75, 18.89], [-4.21, 10.0, 19.27], [-4.21, 7.24, 19.68], [2.11, 4.36, 21.11], [-6.32, 7.12, 21.51], [-4.21, 8.64, 21.89], [2.12, 5.57, 22.67], [-4.21, 11.33, 22.85], [2.15, 3.8, 23.65], [-6.24, 6.69, 24.32], [-0.0, 2.66, 24.83], [-6.43, 8.41, 25.35], [-0.19, 5.43, 25.61], [1.96, 4.25, 26.42], [-6.69, 6.99, 26.82], [-2.11, 4.34, 6.82], [-2.11, 1.53, 7.25], [-0.0, 2.94, 7.76], [-2.11, 5.64, 8.26], [0.0, 5.59, 8.51], [-2.11, 3.82, 9.34], [2.11, 6.63, 10.01], [0.0, 2.65, 10.75], [-2.11, 2.68, 10.94], [-0.0, 5.75, 11.72], [-2.11, 4.24, 12.11], [-2.11, 1.48, 12.52], [-4.21, 4.36, 13.94], [-0.0, 1.35, 14.35], [-2.11, 2.87, 14.74], [-0.0, 5.56, 15.53], [-2.11, 5.52, 15.7], [-0.0, 3.7, 16.41], [0.0, 6.58, 17.21], [-2.11, 2.64, 17.92], [0.0, 8.44, 18.09], [-2.11, 5.75, 18.89], [-0.0, 4.24, 19.27], [-0.0, 1.48, 19.68], [-2.11, 4.36, 21.11], [2.11, 7.12, 21.51], [0.01, 2.88, 21.88], [-2.18, 5.56, 22.65], [0.01, 5.56, 22.83], [-2.05, 3.86, 23.76], [2.11, 6.52, 24.46], [0.12, 8.15, 24.85], [-2.09, 2.56, 25.31], [-4.14, 6.03, 26.06], [-2.49, 4.09, 26.52], [-1.27, 1.92, 27.04], [2.53, 4.5, 46.91], [-0.22, 1.78, 46.94], [1.19, 3.11, 46.26], [3.03, 6.15, 46.14], [1.37, 6.76, 45.76], [-1.91, 4.48, 45.69], [3.93, 5.87, 44.51], [0.56, 3.93, 44.52], [-1.3, 4.17, 44.0], [0.74, 7.05, 43.88], [-1.68, 2.35, 43.67], [-1.05, 6.15, 43.6], [1.32, 1.82, 42.84], [1.88, 5.67, 42.74], [-0.54, 1.05, 42.53], [1.61, 3.83, 42.43], [-0.26, 3.95, 42.01], [0.34, 7.89, 41.9], [2.32, 3.47, 40.76], [-1.27, 1.61, 40.67], [1.07, 7.5, 40.24], [-1.02, 4.53, 40.17], [0.75, 5.67, 39.93], [-2.87, 3.74, 39.87], [3.75, 5.18, 39.04], [0.13, 3.26, 38.98], [1.89, 4.4, 38.75], [-0.2, 1.42, 38.68], [-2.07, 1.55, 38.24], [-1.44, 5.45, 38.16], [0.51, 1.09, 36.99], [1.13, 4.99, 36.91], [-0.74, 5.12, 36.48], [-2.83, 2.14, 36.4], [-1.06, 3.28, 36.17], [-0.47, 7.12, 36.11], [1.94, 2.8, 35.28], [2.53, 6.64, 35.22], [0.08, 2.01, 34.98], [2.2, 4.8, 34.91], [0.33, 4.93, 34.48], [-3.25, 3.07, 34.4], [2.96, 4.39, 33.27], [-0.69, 2.6, 33.12], [-2.56, 2.74, 32.71], [-0.41, 5.47, 32.62], [1.4, 6.66, 32.4], [-2.26, 4.71, 32.28], [0.15, 0.4, 31.5], [0.74, 4.21, 31.48], [2.56, 5.26, 31.33], [0.32, 2.4, 31.13], [-1.48, 2.62, 30.53], [-0.73, 6.43, 30.73], [1.05, 2.15, 29.47], [1.99, 5.64, 29.47], [0.27, 6.14, 29.15], [-2.02, 3.25, 28.56], [-0.53, 4.75, 28.2], [0.58, 7.71, 28.26], [-1.68, 7.38, 46.91], [-4.43, 4.66, 46.94], [-3.02, 5.99, 46.26], [-1.18, 9.03, 46.14], [-2.85, 9.65, 45.76], [-6.12, 7.36, 45.69], [-0.29, 8.75, 44.51], [-3.65, 6.82, 44.52], [-5.51, 7.05, 44.0], [-3.47, 9.94, 43.88], [-5.89, 5.23, 43.67], [-5.26, 9.03, 43.6], [-2.9, 4.71, 42.84], [-2.34, 8.55, 42.74], [-4.75, 3.94, 42.53], [-2.6, 6.71, 42.43], [-4.47, 6.83, 42.01], [-3.88, 10.77, 41.9], [-1.89, 6.35, 40.76], [-5.48, 4.49, 40.67], [-3.14, 10.38, 40.24], [-5.23, 7.41, 40.17], [-3.47, 8.55, 39.93], [-7.08, 6.62, 39.87], [-0.46, 8.06, 39.04], [-4.08, 6.14, 38.98], [-2.32, 7.28, 38.75], [-4.41, 4.3, 38.68], [-6.28, 4.43, 38.24], [-5.66, 8.33, 38.16], [-3.7, 3.97, 36.99], [-3.08, 7.87, 36.91], [-4.95, 8.0, 36.48], [-7.04, 5.03, 36.4], [-5.28, 6.17, 36.17], [-4.68, 10.0, 36.11], [-2.27, 5.68, 35.28], [-1.68, 9.52, 35.22], [-4.13, 4.89, 34.98], [-2.01, 7.69, 34.91], [-3.88, 7.81, 34.48], [-7.47, 5.95, 34.4], [-1.27, 7.3, 33.27], [-4.88, 5.5, 33.14], [-6.73, 5.61, 32.72], [-4.61, 8.31, 32.6], [-2.82, 9.53, 32.42], [-6.48, 7.6, 32.33], [-4.1, 3.29, 31.53], [-3.47, 7.05, 31.4], [-1.68, 8.14, 31.32], [-3.81, 5.22, 30.99], [-5.66, 5.5, 30.56], [-4.89, 9.29, 30.7], [-3.14, 4.8, 29.35], [-2.22, 8.59, 29.46], [-3.94, 8.99, 29.13], [-6.45, 6.36, 28.84], [-4.71, 7.46, 28.34], [-3.68, 10.66, 28.32]], "relaxed_positions_A": [[-6.32, 4.34, 6.82], [-2.11, 7.29, 7.25], [-4.22, 2.94, 7.76], [-6.32, 5.64, 8.26], [-4.21, 5.59, 8.51], [-2.11, 9.59, 9.34], [-2.11, 6.63, 10.01], [0.0, 8.41, 10.75], [-2.11, 8.44, 10.94], [-4.21, 5.75, 11.72], [-2.11, 10.0, 12.11], [-2.11, 7.24, 12.52], [-4.21, 10.12, 13.94], [0.0, 7.12, 14.35], [-2.11, 8.64, 14.74], [-4.21, 5.56, 15.53], [-6.32, 5.52, 15.7], [-4.21, 3.7, 16.41], [-4.21, 6.58, 17.21], [-2.11, 8.4, 17.92], [-4.21, 8.44, 18.09], [-6.32, 5.75, 18.89], [-4.21, 4.24, 19.27], [0.0, 7.24, 19.68], [-6.32, 4.36, 21.11], [-2.11, 7.12, 21.51], [-0.01, 8.62, 21.92], [-6.3, 5.56, 22.68], [-4.23, 5.48, 22.77], [-2.16, 9.49, 23.64], [-2.25, 6.71, 24.24], [-4.29, 8.53, 25.28], [-1.84, 8.46, 25.33], [-4.24, 11.22, 25.76], [-6.05, 4.35, 26.29], [-1.89, 7.14, 26.72], [2.1, 4.34, 6.82], [-6.32, 7.29, 7.25], [-4.22, 8.71, 7.76], [2.11, 5.64, 8.26], [-4.21, 11.36, 8.51], [2.11, 3.82, 9.34], [-6.32, 6.63, 10.01], [-4.21, 8.41, 10.75], [-6.32, 8.44, 10.94], [-4.21, 11.52, 11.72], [2.11, 4.24, 12.11], [-6.32, 7.24, 12.52], [0.0, 4.36, 13.94], [-4.21, 7.12, 14.35], [-6.32, 8.64, 14.74], [-4.21, 11.32, 15.53], [2.11, 5.52, 15.7], [-4.21, 9.46, 16.41], [0.0, 0.81, 17.21], [-6.32, 8.4, 17.92], [0.0, 2.67, 18.09], [2.11, 5.75, 18.89], [-4.21, 10.0, 19.27], [-4.21, 7.24, 19.68], [2.11, 4.36, 21.11], [-6.32, 7.12, 21.51], [-4.21, 8.62, 21.93], [2.12, 5.56, 22.67], [-4.21, 11.33, 22.83], [2.16, 3.78, 23.63], [-6.21, 6.68, 24.31], [0.0, 2.67, 24.8], [-6.42, 8.41, 25.34], [-0.19, 5.43, 25.62], [1.97, 4.26, 26.39], [-6.69, 7.01, 26.8], [-2.11, 4.34, 6.82], [-2.11, 1.53, 7.25], [-0.0, 2.94, 7.76], [-2.11, 5.64, 8.26], [0.0, 5.59, 8.51], [-2.11, 3.82, 9.34], [2.11, 6.63, 10.01], [0.0, 2.65, 10.75], [-2.11, 2.68, 10.94], [0.0, 5.75, 11.72], [-2.11, 4.24, 12.11], [-2.11, 1.48, 12.52], [-4.21, 4.36, 13.94], [0.0, 1.35, 14.35], [-2.11, 2.87, 14.74], [0.0, 5.56, 15.53], [-2.11, 5.52, 15.7], [0.0, 3.7, 16.41], [0.0, 6.58, 17.21], [-2.11, 2.64, 17.92], [0.0, 8.44, 18.09], [-2.11, 5.75, 18.89], [0.0, 4.24, 19.27], [0.0, 1.48, 19.68], [-2.11, 4.36, 21.11], [2.11, 7.12, 21.51], [0.02, 2.87, 21.91], [-2.17, 5.56, 22.65], [0.0, 5.55, 22.82], [-2.06, 3.83, 23.72], [2.11, 6.52, 24.44], [0.1, 8.15, 24.83], [-2.1, 2.56, 25.31], [-4.14, 6.02, 26.12], [-2.47, 4.1, 26.48], [-1.26, 1.92, 27.02], [2.53, 4.53, 46.89], [-0.21, 1.8, 46.92], [1.19, 3.13, 46.24], [3.04, 6.17, 46.12], [1.37, 6.79, 45.74], [-1.9, 4.5, 45.67], [3.93, 5.89, 44.49], [0.57, 3.96, 44.5], [-1.29, 4.19, 43.98], [0.75, 7.08, 43.86], [-1.67, 2.37, 43.64], [-1.04, 6.17, 43.58], [1.32, 1.85, 42.82], [1.88, 5.69, 42.72], [-0.53, 1.08, 42.51], [1.62, 3.85, 42.41], [-0.25, 3.97, 41.99], [0.34, 7.91, 41.88], [2.33, 3.49, 40.74], [-1.26, 1.63, 40.65], [1.08, 7.52, 40.22], [-1.01, 4.55, 40.15], [0.75, 5.69, 39.91], [-2.87, 3.76, 39.85], [3.76, 5.2, 39.02], [0.14, 3.28, 38.96], [1.9, 4.42, 38.73], [-0.19, 1.44, 38.66], [-2.06, 1.57, 38.22], [-1.44, 5.48, 38.14], [0.51, 1.11, 36.97], [1.14, 5.02, 36.89], [-0.73, 5.14, 36.46], [-2.82, 2.17, 36.38], [-1.06, 3.31, 36.15], [-0.46, 7.14, 36.09], [1.94, 2.82, 35.26], [2.54, 6.66, 35.2], [0.09, 2.04, 34.96], [2.21, 4.83, 34.89], [0.34, 4.95, 34.45], [-3.25, 3.09, 34.37], [2.96, 4.41, 33.24], [-0.69, 2.63, 33.09], [-2.58, 2.76, 32.68], [-0.42, 5.5, 32.61], [1.4, 6.67, 32.39], [-2.27, 4.74, 32.26], [0.15, 0.42, 31.48], [0.73, 4.24, 31.44], [2.56, 5.28, 31.32], [0.33, 2.42, 31.13], [-1.48, 2.65, 30.52], [-0.73, 6.46, 30.7], [1.04, 2.17, 29.46], [1.98, 5.7, 29.46], [0.26, 6.17, 29.13], [-2.01, 3.26, 28.57], [-0.53, 4.76, 28.18], [0.58, 7.74, 28.21], [-1.68, 7.41, 46.89], [-4.43, 4.69, 46.92], [-3.02, 6.01, 46.24], [-1.18, 9.05, 46.12], [-2.84, 9.67, 45.74], [-6.12, 7.39, 45.67], [-0.28, 8.77, 44.49], [-3.65, 6.84, 44.5], [-5.51, 7.07, 43.98], [-3.46, 9.96, 43.86], [-5.88, 5.26, 43.64], [-5.26, 9.05, 43.58], [-2.89, 4.73, 42.82], [-2.33, 8.57, 42.72], [-4.75, 3.96, 42.51], [-2.59, 6.73, 42.41], [-4.46, 6.85, 41.99], [-3.87, 10.8, 41.88], [-1.89, 6.38, 40.74], [-5.48, 4.52, 40.65], [-3.13, 10.41, 40.22], [-5.22, 7.43, 40.15], [-3.46, 8.57, 39.91], [-7.08, 6.64, 39.85], [-0.46, 8.09, 39.02], [-4.08, 6.16, 38.96], [-2.31, 7.3, 38.73], [-4.41, 4.33, 38.66], [-6.28, 4.45, 38.22], [-5.65, 8.36, 38.14], [-3.7, 3.99, 36.97], [-3.07, 7.9, 36.89], [-4.95, 8.02, 36.46], [-7.04, 5.05, 36.38], [-5.27, 6.19, 36.15], [-4.68, 10.03, 36.09], [-2.27, 5.7, 35.26], [-1.67, 9.54, 35.2], [-4.12, 4.92, 34.96], [-2.01, 7.71, 34.89], [-3.87, 7.83, 34.45], [-7.46, 5.97, 34.37], [-1.26, 7.32, 33.24], [-4.88, 5.53, 33.1], [-6.74, 5.63, 32.69], [-4.61, 8.33, 32.6], [-2.82, 9.55, 32.4], [-6.49, 7.64, 32.31], [-4.1, 3.31, 31.51], [-3.48, 7.09, 31.36], [-1.68, 8.17, 31.31], [-3.8, 5.24, 30.97], [-5.67, 5.52, 30.55], [-4.9, 9.31, 30.68], [-3.14, 4.82, 29.33], [-2.23, 8.64, 29.44], [-3.96, 9.0, 29.1], [-6.47, 6.36, 28.84], [-4.72, 7.46, 28.33], [-3.7, 10.68, 28.29]], "largest_force_eV_per_A": 0.044}, "run_times": ["structure search with the learned potential PET-MAD and D3 (228 atoms): 770 s on 16 vCPUs (AMD EPYC).", "r²SCAN+rVV10 potentials and edges of a bulk crystal in our DFT code, 2 runs (12 atoms): 5 to 6 s each on 16 vCPUs (AMD EPYC).", "HSE06 band edges of a bulk crystal in our DFT code, 2 runs (12 atoms): 7 to 31 s each on 16 vCPUs (AMD EPYC, Intel Xeon).", "r²SCAN+rVV10 relaxation of a slab in our DFT code, 3 runs (108 to 228 atoms): 60 to 417 s each on 16 vCPUs (AMD EPYC).", "r²SCAN+rVV10 single point of a slab in our DFT code, 3 runs (108 to 228 atoms): 54 to 314 s each on 16 vCPUs (AMD EPYC)."]}